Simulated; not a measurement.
{"formula": "AgRhF5", "space_group": "C2/c", "property": "plasma frequency and Fermi velocity", "method": {"name": "r²SCAN", "program": "The DFT code and BoltzTraP2 26.3.1", "known_error": "In our tests on 28 metals, its plasma frequencies missed the measured ones by 13% in the median and were mostly too high, most of all in the magnets Fe and FeSn, at 1.7 and 2.6 times the measured."}, "notes": ["BoltzTraP2 interpolated the bands from 788 irreducible k-points. The sums over the Fermi surface are at 300 K, without spin–orbit coupling. The plasma frequency is Drude's, unscreened. All electrons are taken to have one mean free path λ, which isn't calculated. Correlations that make electrons heavier are left out.", "These are the figures of the magnetic order that is given, and can change much with that order.", "The remaining notes are on the crystal's structure and ground state.", "Without a U, r²SCAN can turn an insulating oxide or halide with moments into a metal.", "r²SCAN can give a metal moments that are too large, or that the real one lacks, and can choose the wrong order."], "caution": "The crystal's structure or ground state is in some doubt; see the notes after the results.", "values": {"plasma_frequency_eV": 0.8, "rms_fermi_velocity_1e5_m_per_s": 1.15, "resistivity_times_mean_free_path_1e-16_ohm_m2": 94.8, "lowest_plasma_frequency_eV": 0.36, "highest_plasma_frequency_eV": 1.19, "resistivity_times_mean_free_path_along_best_axis_1e-16_ohm_m2": 45.1, "resistivity_times_mean_free_path_along_worst_axis_1e-16_ohm_m2": 422, "spin_polarisation_of_current_percent": -100}, "structure": {"cell": {"a": 7.669, "b": 7.733, "c": 7.383, "beta": 116.87}, "sites": [["Ag", "4a", 0, 0, 0], ["Rh", "4b", 0, 0.5, 0], ["F", "4e", 0, 0.4062, 0.25], ["F", "8f", 0.061, 0.2696, 0.9554], ["F", "8f", 0.2237, 0.049, 0.3565]], "relaxed_in": "r²SCAN", "starting_structure": "a guess, made by putting other elements into another crystal's structure, and relaxing or resizing it with learned potentials"}, "ground_state": {"method": "r²SCAN", "program": "dft", "energy_above_hull_meV_per_atom": 7, "magnetic_order": "ferromagnetic", "kind_of_order_is_decided_in_this_method": false}, "notes_on_the_results": {"notes": ["The plasma frequency is 1.19 eV along b, 0.61 at 9° from a and 0.36 at 9° from the normal to the ab plane, with a root mean square of 0.80.", "The resistivity times λ is 45.1 × 10⁻¹⁶ Ω m² along b, 141 at 6° from a and 422 at 6° from the normal to the ab plane, with a harmonic mean of 94.8.", "The mean plasma frequency is 0.00 eV for the majority spin and 0.80 eV for the minority spin, which add in squares. In these sums the two spins have 0.00 and 0.26 states per eV and atom. With one relaxation time, the current's spin polarisation is 100%, in favour of the minority spin.", "The remaining notes are on the crystal's structure and ground state.", "The magnetic order is undecided, since the lowest states are too close to rank with confidence.", "The ground state leaves out spin–orbit coupling, which is strong on Rh, and can change or remove the moments, and with them the order and any gap."]}, "run_times": {"this_property": ["r²SCAN single point with band energies, 6 runs (14 atoms, 484 k-points, spin-polarised): from 24 s (bands at 304 k-points) to 64 s (bands at 320 k-points) on 16 vCPUs, summing to 4.0 min.", "BoltzTraP2, band interpolation and Boltzmann transport, 3 runs (14 atoms, 9 bands): from 3 s (109 irreducible k-points) to 5 s (788 irreducible k-points) on 4 vCPUs (AMD EPYC), summing to 11 s.", "Together these used 64 vCPU-minutes."]}}